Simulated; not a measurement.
{"formula": "Sr2Pt9Al16", "space_group": "Immm", "property": "Bader charges", "method": {"name": "r²SCAN, with Bader's analysis of the density", "program": "our DFT code", "known_error": "In our tests on over 100 crystals, our DFT code's and VASP's mean charges of an element differed by 0.01 e in the median, and by about 0.3 e at most, in perchlorates, where our DFT code's match a calculation with all the electrons."}, "notes": ["Sites are numbered by element in the order of the structure's list, and are given only where an element's atoms differ by 0.05 e or more.", "A Bader charge is not an oxidation state: in a salt it's usually smaller, and in an alloy it also counts how the atoms share the space.", "Our own script averages the atoms' charges, and gives any maximum of the density on a bond between two like atoms of a non-metal or metalloid to those atoms.", "Electrons between the atoms, as in an electride, count as an atom's unless the density has a maximum there.", "The values leave out spin–orbit coupling."], "structure": {"cell": {"a": 4.174, "b": 11.959, "c": 18.409}, "sites": [["Sr", "4i", 0, 0, 0.2288], ["Pt", "2a", 0, 0, 0], ["Pt", "4h", 0, 0.2505, 0.5], ["Pt", "4j", 0.5, 0, 0.3793], ["Pt", "8l", 0, 0.3104, 0.3418], ["Al", "4g", 0, 0.3844, 0], ["Al", "4j", 0.5, 0, 0.0854], ["Al", "8l", 0, 0.1174, 0.3933], ["Al", "8l", 0, 0.1708, 0.0793], ["Al", "8l", 0, 0.3054, 0.2048]], "relaxed_in": "r²SCAN", "starting_structure": "a guess, made by putting other elements into another crystal's structure, and relaxing or resizing it with learned potentials"}, "values": {"mean_charges_e": {"Sr": 1.37, "Pt": -3.64, "Al": 1.87}, "charges_of_unlike_sites_e": {"Pt1": -3.8, "Pt2": -2.94, "Pt3": -4.23, "Pt4": -3.65, "Al1": 1.91, "Al2": 1.78, "Al3": 1.99, "Al4": 1.92, "Al5": 1.73}, "mean_basin_volumes_Å3": {"Sr": 17.8, "Pt": 34.3, "Al": 7.2}}, "ground_state": {"method": "r²SCAN", "program": "our DFT code", "energy_above_hull_meV_per_atom": 0, "magnetic_order": "none"}, "run_times": {"this_property": ["Our DFT code, r²SCAN single point with Bader charges (27 atoms, 216 k-points): 43 s on 16 vCPUs (AMD EPYC)."]}}